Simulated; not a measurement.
{"property": "nucleation of a metal on a surface: a small cluster, flat against heaped", "metal": "Rh", "atoms": 5, "substrate": "TiN(111), with a full layer of O in the places of the next N", "series": ["Rh clusters on TiN(111), with a full layer of O in the places of the next N, by the number of atoms", "Clusters of 5 atoms on TiN(111), with a full layer of O in the places of the next N, by the metal", "Clusters of 5 Rh atoms, by the substrate"], "slab": "The slab was cut from the bulk crystal, with 7 atomic layers, of which 4 are Ti. The lowest 3 are held at the bulk's places. A held layer of O covers its back. Its cell has 108 atoms. The full, ordered layer is an idealised ending.", "method": "Plane-wave PAW DFT, with a dipole correction, a 3×3 k-mesh and 0.15 eV of Gaussian smearing, from which the energies are extrapolated to none. r²SCAN+rVV10 (cutoff 570 eV) chose the structures. RPBE (510 eV) and PBEsol (510 eV) relaxed those again wherever they give a value, with no wider search. All are on r²SCAN+rVV10's lattice. In the DFT code each final energy had a search for lower electronic states with collinear spins, which doesn't try every magnetic order. There is no spin–orbit, zero-point or thermal term, and no vibrations were calculated. The free atom is in each method's lowest state, which needn't be the real atom's.", "search": "The learned potentials PET-MAD-S v1.6.0 and PET-OMat-S v1.0.0 (with D3) and a third one relaxed 470 random, grown and altered starts, and any that split or came within 4.3 Å of its periodic image was dropped. r²SCAN+rVV10 at 450 eV on a 2×2 k-mesh shifted off Γ began to relax 23 of their low structures, and went on with 9, of which 5 had the full settings. A potential also chose some of the relaxations' steps, but every structure here ends on DFT's own forces (at most 0.06 eV/Å, or 0.08 in the other relaxed methods).", "definitions": "A cluster is heaped if an atom sits on top of others, or stands over 1.2 Å above one and clearly further from the slab, so an upright one counts. Any other is called flat, and can be tilted, puckered or even three-dimensional. Either may be a saddle. One under which a bond of the slab has parted counts apart, as reacted. Reactions, alloying and defects weren't searched for. But for their difference, the energies are of the lower of flat and heaped, and a positive binding is a gain.", "known_errors": "This method missed our own marks against measurements. In r²SCAN+rVV10, dimers' binding on metals had a median error of 47% (0.09 eV; always guessing the measured median gives 34%), too strong in 6 of 14, with the right sign in 10 of 11 changes over 0.1 eV. Lone atoms' binding, nearly all on metals, had a median error of 26% (0.53 eV; always guessing the measured median gives 15%), too strong in 21 of 26, with the right sign in 48 of 62 changes over 0.1 eV. Whether the flat cluster of six is the lower gave the observed wetting in 50 of 59 pairs, and wrongly said 'wets' in 9 and 'does not wet' in 0, while guessing that metals alone are wetted gets 50. No nitride, silica or passivated face was among these. A search of twice the effort from another seed, on 25 random pairs of this sort, ended over 0.1 eV lower for 8 of 129 structures and as much higher for 1 (by at most 1.2 eV, or 11% of that one's binding against free atoms). It found 6 forms that the first hadn't, and missed 3. With a denser mesh (and a metal one layer thicker) or a wider sheet, the binding per atom of 12 clusters of four against free atoms moved by at most 0.09 eV (2%). Heaped less flat moved by at most 0.11 eV (10% of its mean size), but for one case whose new search missed the lowest heap, by 2.0 eV.", "doubts": ["Some of these results are doubtful; see the notes after them."], "energies_eV": {"heaped less flat, for the whole cluster (positive if flat is lower)": {"r²SCAN+rVV10": -1.04, "RPBE": -0.92, "PBEsol": -1.66}, "binding per atom, against lone adatoms": {"r²SCAN+rVV10": 1.05, "RPBE": 1.18, "PBEsol": 0.91}, "binding of the last atom, against a lone adatom": {"r²SCAN+rVV10": 1.99, "RPBE": 1.46, "PBEsol": 2.21}, "energy per atom over the bulk metal": {"r²SCAN+rVV10": 2.41, "RPBE": 2.2, "PBEsol": 2.48}, "binding per atom, against free atoms": {"r²SCAN+rVV10": 3.38, "RPBE": 2.78, "PBEsol": 4.19}, "binding against two clusters, of 3 and 2 atoms": {"r²SCAN+rVV10": 3.22, "RPBE": 3.42, "PBEsol": 3.37}}, "agreement_on_the_sign": {"heaped less flat, for the whole cluster (positive if flat is lower)": "all 3 methods agree", "binding per atom, against lone adatoms": "all 3 methods agree"}, "reacted_over_the_lowest_intact_in_r²SCAN+rVV10_eV": -0.45, "structures_in_r²SCAN+rVV10": {"surface_cell_ang": [[10.35, 0.0], [-5.17, 8.96]], "flat": {"shape": "planar", "raised_atoms": 0, "distances_between_neighbours_ang": [2.37, 2.39, 2.4, 2.41, 2.41, 2.52], "each_atom's_nearest_in_the_slab_ang": ["O 2.04", "O 2.12", "O 2.10", "O 2.11", "O 2.08"], "heights_over_the_clean_slab's_highest_atom_but_H_ang": [1.97, 2.08, 2.13, 1.99, 2.11], "largest_move_of_a_slab_atom_but_H_ang": 0.12, "bader_charge_e": 1.39, "atoms'_Hirshfeld_moments_muB": [0.9, 1.3, 1.4, 1.4, 1.4], "moment_of_the_cell_muB": 6.5, "work_function_eV": 4.53, "binding_within_the_cluster_lifted_off_and_frozen_eV": 11.71, "binding_of_that_frozen_cluster_to_the_slab_eV": 4.16, "distance_to_its_periodic_image_ang": 5.8, "atoms_from_its_middle_ang": ["Rh 2.54 0.52 -0.09", "Rh 0.30 1.38 0.02", "Rh 0.75 -1.10 0.07", "Rh -1.56 -1.57 -0.07", "Rh -2.02 0.77 0.05"], "nearest_slab_atoms_ang": ["O 3.35 0.53 -1.96", "O -1.95 0.59 -2.02", "O 0.72 -1.02 -2.02", "O -1.91 -2.49 -1.93", "O 0.65 2.06 -1.96", "Ti -1.05 -0.96 -3.01", "Ti 1.56 0.54 -3.01"]}, "heaped": {"shape": "three-dimensional", "raised_atoms": 1, "distances_between_neighbours_ang": [2.43, 2.44, 2.47, 2.47, 2.47, 2.49, 2.49, 2.73, 3.26], "each_atom's_nearest_in_the_slab_ang": ["O 2.11", "O 3.72", "O 2.15", "O 2.09, O 2.09", "O 2.14"], "heights_over_the_clean_slab's_highest_atom_but_H_ang": [1.77, 3.49, 1.82, 1.17, 1.82], "largest_move_of_a_slab_atom_but_H_ang": 0.3, "bader_charge_e": 0.93, "atoms'_Hirshfeld_moments_muB": [0.8, 0.4, 0.0, 0.0, 0.0], "moment_of_the_cell_muB": 1.1, "work_function_eV": 4.27, "binding_within_the_cluster_lifted_off_and_frozen_eV": 12.68, "binding_of_that_frozen_cluster_to_the_slab_eV": 4.22, "distance_to_its_periodic_image_ang": 7.2, "atoms_from_its_middle_ang": ["Rh -1.64 0.00 -0.24", "Rh 0.13 0.00 1.48", "Rh -0.02 -1.82 -0.20", "Rh 1.56 0.00 -0.84", "Rh -0.02 1.81 -0.20"], "nearest_slab_atoms_ang": ["O 2.33 -1.62 -1.92", "O 2.33 1.62 -1.92", "O -0.72 0.00 -2.14", "O -0.47 3.03 -1.91", "O -0.47 -3.03 -1.91", "Ti 3.02 0.00 -2.92", "Ti 0.47 -1.46 -2.71", "Ti 0.48 1.46 -2.71", "O -3.04 1.46 -2.00", "O -3.04 -1.46 -2.00", "Ti -2.29 0.00 -3.17", "N 1.28 0.00 -4.11"]}, "reacted": {"shape": "three-dimensional", "distances_between_neighbours_ang": [2.43, 2.44, 2.46, 2.48, 2.48, 2.49, 2.72], "each_atom's_nearest_in_the_slab_ang": ["Ti 3.23", "O 2.11", "O 2.08, O 2.14", "Ti 2.25", "O 2.14, Ti 2.35"], "heights_over_the_clean_slab's_highest_atom_but_H_ang": [3.45, 1.75, 1.1, 2.8, 1.72], "slab_bonds_parted": {"N–Ti": 3, "Ti–Ti": 3}, "largest_move_of_a_slab_atom_but_H_ang": 1.87, "bader_charge_e": -0.15, "atoms'_Hirshfeld_moments_muB": [0.0, 0.0, 0.0, 0.0, 0.0], "moment_of_the_cell_muB": 0.0, "work_function_eV": 4.13, "distance_to_its_periodic_image_ang": 7.2, "atoms_from_its_middle_ang": ["Rh -0.30 -0.11 1.29", "Rh 1.31 -0.96 -0.42", "Rh -1.05 -1.24 -1.06", "Rh 1.64 1.21 0.64", "Rh -1.61 1.10 -0.44"], "nearest_slab_atoms_ang": ["O -2.85 -1.23 -2.10", "O 2.55 -1.24 -2.10", "O -0.06 -2.84 -2.08", "O -2.77 1.82 -2.08", "Ti 0.50 1.75 -1.23", "Ti -1.83 -2.69 -3.04", "Ti -1.76 0.34 -3.00", "Ti 0.74 -1.14 -3.00", "O 0.15 0.64 -2.68", "O 2.52 1.79 -2.08", "O -0.14 3.40 -2.02", "N -0.98 -1.21 -4.31"]}}, "lone_adatom": {"binding_against_the_free_atom_eV": {"r²SCAN+rVV10": 2.33, "RPBE": 1.6, "PBEsol": 3.28}, "in_r²SCAN+rVV10": {"each_atom's_nearest_in_the_slab_ang": ["O 2.13, O 2.13, O 2.13"], "heights_over_the_clean_slab's_highest_atom_but_H_ang": [1.0], "largest_move_of_a_slab_atom_but_H_ang": 0.21, "bader_charge_e": 0.25, "atoms'_Hirshfeld_moments_muB": [0.0], "moment_of_the_cell_muB": 0.0, "work_function_eV": 5.0}}, "free_atom's_unpaired_electrons": {"r²SCAN+rVV10": 3.0, "RPBE": 3.0, "PBEsol": 3.0}, "bulk_metal_cohesive_energy_eV": {"r²SCAN+rVV10": 5.79, "RPBE": 4.99, "PBEsol": 6.67}, "clean_slab_in_r²SCAN+rVV10": {"work_function_eV": 5.64}, "other_runs": "Those of the lone adatom, the clean slab and the other references are in this pair's record of two atoms, and each smaller cluster's in its own.", "notes_on_the_results": {"doubts": ["With 2, 3, 4 and 5 Rh a reacted structure lies lower in r²SCAN+rVV10, so the intact ones that the energies use are only metastable.", "The program questioned the state or energy of the flat cluster in RPBE (unconfirmed_state) and the flat cluster in PBEsol (unconfirmed_state)."]}, "run_times": ["relaxations with a learned potential, and not DFT, 5 runs (113 atoms): 1 to 32 s each on one shared H100.", "search for a cluster's structures on the learned potential PET-MAD-S v1.6.0 (113 atoms): 812 s on 8 vCPUs (AMD EPYC).", "search for a cluster's structures on the learned potential PET-OMat-S v1.0.0 (113 atoms): 1,016 s on 8 vCPUs (AMD EPYC).", "r²SCAN+rVV10 points of a first look at a cluster, in the DFT code, 9 runs (113 atoms): 105 to 575 s each on 16 vCPUs (AMD EPYC, Intel Xeon).", "r²SCAN+rVV10 points of a first look at a cluster (first steps chosen on PET-OMat-S v1.0.0, corrected to them), in the DFT code, 7 runs (113 atoms): 134 to 554 s each on 16 vCPUs (AMD EPYC, Intel Xeon).", "r²SCAN+rVV10 points of a first look at a cluster (first steps chosen on PET-MAD-S v1.6.0, corrected to them), in the DFT code, 7 runs (113 atoms): 131 to 354 s each on 16 vCPUs (AMD EPYC, Intel Xeon).", "r²SCAN+rVV10 points that relax a cluster (first steps chosen on PET-MAD-S v1.6.0, corrected to them), in the DFT code, 2 runs (113 atoms): 215 to 376 s each on 16 vCPUs (Intel Xeon).", "r²SCAN+rVV10 points that relax a cluster, in the DFT code, 3 runs (113 atoms): 115 to 431 s each on 16 vCPUs (AMD EPYC).", "r²SCAN+rVV10 points that relax a cluster (first steps chosen on PET-OMat-S v1.0.0, corrected to them), in the DFT code, 2 runs (113 atoms): 311 to 573 s each on 16 vCPUs (Intel Xeon).", "r²SCAN+rVV10 points that relax a cluster, with the search for lower states, in the DFT code, 3 runs (113 atoms): 927 to 1,444 s each on 32 vCPUs (AMD EPYC, Intel Xeon).", "r²SCAN+rVV10 points that relax a cluster, with the search for lower states (first steps chosen on PET-MAD-S v1.6.0, corrected to them), in the DFT code, 2 runs (113 atoms): 430 to 1,072 s each on 32 vCPUs (AMD EPYC, Intel Xeon).", "RPBE points that relax a cluster, with the search for lower states, in the DFT code (113 atoms): 513 s on 32 vCPUs (AMD EPYC).", "PBEsol points that relax a cluster, with the search for lower states, in the DFT code (113 atoms): 895 s on 32 vCPUs (Intel Xeon).", "r²SCAN+rVV10 single points of a cluster lifted off its slab, with the search for lower states, in the DFT code, 2 runs (5 atoms): 265 to 457 s each on 8 vCPUs (AMD EPYC).", "RPBE points that relax a cluster, with the search for lower states (first steps chosen on PET-MAD-S v1.6.0, corrected to them), in the DFT code (113 atoms): 628 s on 32 vCPUs (Intel Xeon).", "PBEsol points that relax a cluster, with the search for lower states (first steps chosen on PET-MAD-S v1.6.0, corrected to them), in the DFT code (113 atoms): 309 s on 32 vCPUs (AMD EPYC)."]}